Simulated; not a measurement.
{"formula": "PbTa3(PO4)6", "space_group": "R3", "property": "Bader charges", "method": {"name": "r²SCAN, with Bader's analysis of the density", "program": "our DFT code", "known_error": "In our tests on over 100 crystals, our DFT code's and VASP's mean charges of an element differed by 0.01 e in the median, and by about 0.3 e at most, in perchlorates, where our DFT code's match a calculation with all the electrons."}, "notes": ["A Bader charge is not an oxidation state: in a salt it's usually smaller, and in an alloy it also counts how the atoms share the space.", "Our own script averages the atoms' charges, and gives any maximum of the density on a bond between two like atoms of a non-metal or metalloid to those atoms.", "The values leave out spin–orbit coupling.", "The remaining notes are on the crystal's structure and ground state.", "r²SCAN can choose the wrong magnetic order, or give one to a crystal that really has none."], "caution": "The crystal's structure or ground state is in some doubt; see the notes after the results.", "structure": {"cell": {"a": 8.687, "c": 22.566}, "sites": [["Pb", "3a", 0, 0, -0.0031], ["Ta", "3a", 0, 0, 0.2167], ["Ta", "3a", 0, 0, 0.5006], ["Ta", "3a", 0, 0, 0.7157], ["P", "9b", 0.0014, 0.7125, 0.1093], ["P", "9b", 0.0687, 0.3838, 0.2746], ["O", "9b", 0.0117, 0.1851, 0.2689], ["O", "9b", 0.0267, 0.8215, 0.4566], ["O", "9b", 0.0609, 0.8487, 0.7632], ["O", "9b", 0.0772, 0.8367, 0.0578], ["O", "9b", 0.1581, 0.6871, 0.8315], ["O", "9b", 0.1685, 0.4182, 0.6078], ["O", "9b", 0.1836, 0.47, 0.2197], ["O", "9b", 0.1874, 0.4593, 0.3302]], "relaxed_in": "r²SCAN", "starting_structure": "a guess, made by putting other elements into another crystal's structure, and relaxing or resizing it with learned potentials"}, "values": {"mean_charges_e": {"Pb": 1.96, "Ta": 3.17, "P": 3.91, "O": -1.46}, "mean_basin_volumes_Å3": {"Pb": 17.0, "Ta": 9.0, "P": 2.8, "O": 16.6}}, "ground_state": {"method": "r²SCAN", "program": "our DFT code", "energy_above_hull_meV_per_atom": 5, "magnetic_order": "ferromagnetic", "kind_of_order_is_decided_in_this_method": false}, "notes_on_the_results": {"notes": ["The basins leave out 6% of the cell, where the density is under 0.001 electrons per bohr³.", "The remaining notes are on the crystal's structure and ground state.", "The magnetic order is undecided, since the lowest states are too close to rank with confidence. The spins lie 8.7 Å or more apart and hardly couple, so they would be paramagnetic at all but the lowest temperatures.", "The gap depends on the order: in r²SCAN and on the same k-points, another state, with opposed spins and no net moment, has a gap that is 0.05 eV wider.", "In r²SCAN, a gap as narrow as this crystal's is often half the real one, or less.", "By the formula's charges, its Pb has a partly filled s shell, so in the real crystal those ions may split into two valences, and have no moments. In our tests the lowest forms of BaBiO₃, SrBiO₃ and BiO₂ had two Bi sites and no moments."]}, "run_times": {"this_property": ["Our DFT code, r²SCAN single point with Bader charges (34 atoms, 98 k-points, spin-polarised): 1.8 min on 16 vCPUs (Intel Xeon)."]}}